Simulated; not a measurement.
{"series": "Reactions of Cu(Me-amd) in the gas: abstraction at C–H", "what_changes": "the other molecule", "about": "These values are gathered from the members' own records, and the series may have further members that aren't given here. A pair of members is compared in the methods that have both. The methods disagree on it if two put it in opposite orders, each by more than any stated margin, and it's otherwise too close to tell if one is within that margin. Signs are counted likewise. A percentage is null where the mean size is within the margin. Agreement between methods doesn't show that they're right.", "quantities": [{"quantity": "the reaction's enthalpy at 298 K, in kJ/mol", "methods_and_checks": ["Single points in def2-TZVPD in PySCF, on ωB97X-D3(BJ) structures (or in a few cases ωB97X-V's) that the learned potential OrbMol-v2 proposed, with harmonic thermal terms. Each is one reaction of free molecules in the gas, which was listed by rule, and the pair may react faster in another way. Against measurements on small molecules, ωB97M-V missed three of our five marks. Its reaction enthalpies are off by 7 kJ/mol on average (8%) in 27 cases with no transition metal, which passed, and by 20 (24%) in 14 with one, which missed. Its 16 rates of abstraction are off threefold on average, which passed. Its 12 other rates are off twentyfold, and their changes between like cases by 106%, which missed. The worst are its only two of transition metals: Ti(NMe2)4 with NH3 is ten million times too slow, for no known reason, and Fe(CO)4 with H2, which changes spin, 20,000 times too fast. Its 20 activation energies are off by 7 kJ/mol (42%), which missed. In that order CCSD(T), which lacks that Ti case, is off by 6%, 16%, elevenfold, eightfold and 21%. Four more cases have no calculated rate. Nearly all the rates are of silanes and germanes, and none is of Mo, W, Ru, Rh or Ir, nor of an exchange between centres, a silylation, an addition to an oxo or a transfer of O."], "members": [{"member": "Cu(Me-amd) + CH3 → Cu(CH3NC(CH2)NCH3) + CH4 (Me-amd is N,N'-dimethylacetamidinate, C4H9N2)", "ωB97M-V": -34.1, "PW6B95-D3(BJ)": -40.9, "PBE0-D3(BJ)": -37.6, "r²SCAN-D4": -41.8}, {"member": "Cu(Me-amd) + CH3 → Cu(CH3NC(CH3)NCH2) + CH4 (Me-amd is N,N'-dimethylacetamidinate, C4H9N2)", "note": "Its own record has doubts.", "ωB97M-V": -103.7, "PW6B95-D3(BJ)": -118.3, "PBE0-D3(BJ)": -114.8, "r²SCAN-D4": -130.7}, {"member": "Cu(Me-amd) + Cl → Cu(CH3NC(CH2)NCH3) + HCl (Me-amd is N,N'-dimethylacetamidinate, C4H9N2)", "note": "Its own record has doubts.", "ωB97M-V": -26.6, "PW6B95-D3(BJ)": -30.4, "PBE0-D3(BJ)": -34.2, "r²SCAN-D4": -50.0}, {"member": "Cu(Me-amd) + Cl → Cu(CH3NC(CH3)NCH2) + HCl (Me-amd is N,N'-dimethylacetamidinate, C4H9N2)", "note": "Its own record has doubts.", "ωB97M-V": -96.2, "PW6B95-D3(BJ)": -107.8, "PBE0-D3(BJ)": -111.3, "r²SCAN-D4": -138.8}, {"member": "Cu(Me-amd) + H → Cu(CH3NC(CH2)NCH3) + H2 (Me-amd is N,N'-dimethylacetamidinate, C4H9N2)", "ωB97M-V": -26.5, "PW6B95-D3(BJ)": -32.7, "PBE0-D3(BJ)": -26.5, "r²SCAN-D4": -50.7}, {"member": "Cu(Me-amd) + H → Cu(CH3NC(CH3)NCH2) + H2 (Me-amd is N,N'-dimethylacetamidinate, C4H9N2)", "note": "Its own record has doubts.", "ωB97M-V": -96.1, "PW6B95-D3(BJ)": -110.1, "PBE0-D3(BJ)": -103.7, "r²SCAN-D4": -139.5}, {"member": "Cu(Me-amd) + NH2 → Cu(CH3NC(CH2)NCH3) + NH3 (Me-amd is N,N'-dimethylacetamidinate, C4H9N2)", "note": "Its own record has doubts.", "ωB97M-V": -42.5, "PW6B95-D3(BJ)": -45.9, "PBE0-D3(BJ)": -46.1, "r²SCAN-D4": -52.0}, {"member": "Cu(Me-amd) + NH2 → Cu(CH3NC(CH3)NCH2) + NH3 (Me-amd is N,N'-dimethylacetamidinate, C4H9N2)", "note": "Its own record has doubts.", "ωB97M-V": -112.0, "PW6B95-D3(BJ)": -123.3, "PBE0-D3(BJ)": -123.3, "r²SCAN-D4": -140.9}, {"member": "Cu(Me-amd) + O → Cu(CH3NC(CH2)NCH3) + OH (Me-amd is N,N'-dimethylacetamidinate, C4H9N2) (O as a triplet)", "note": "Its own record has doubts.", "ωB97M-V": -25.1, "PW6B95-D3(BJ)": -27.7, "PBE0-D3(BJ)": -34.1, "r²SCAN-D4": -56.8}, {"member": "Cu(Me-amd) + O → Cu(CH3NC(CH3)NCH2) + OH (Me-amd is N,N'-dimethylacetamidinate, C4H9N2) (O as a triplet)", "note": "Its own record has doubts.", "ωB97M-V": -94.7, "PW6B95-D3(BJ)": -105.1, "PBE0-D3(BJ)": -111.2, "r²SCAN-D4": -145.7}, {"member": "Cu(Me-amd) + OH → Cu(CH3NC(CH2)NCH3) + H2O (Me-amd is N,N'-dimethylacetamidinate, C4H9N2)", "note": "Its own record has doubts.", "ωB97M-V": -85.0, "PW6B95-D3(BJ)": -88.1, "PBE0-D3(BJ)": -89.4, "r²SCAN-D4": -100.3}, {"member": "Cu(Me-amd) + OH → Cu(CH3NC(CH3)NCH2) + H2O (Me-amd is N,N'-dimethylacetamidinate, C4H9N2)", "note": "Its own record has doubts.", "ωB97M-V": -154.6, "PW6B95-D3(BJ)": -165.5, "PBE0-D3(BJ)": -166.5, "r²SCAN-D4": -189.1}], "agreement": {"margin": 4.0, "all methods": {"on_each_member's_sign": {"agree": 12, "disagree": 0}, "on_each_pair's_order": {"agree": 48, "disagree": 10, "too_close_to_tell": 8}}, "PW6B95-D3(BJ) against ωB97M-V": {"on_each_member's_sign": {"agree": 12, "disagree": 0}, "on_each_pair's_order": {"agree": 60, "disagree": 0, "too_close_to_tell": 6}, "mean_difference": -8.22, "mean_absolute_difference_as_percent_of_the_mean_size": 11.0, "mean_absolute_difference_in_changes_between_members_as_percent_of_their_mean_size": 10.7}, "PBE0-D3(BJ) against ωB97M-V": {"on_each_member's_sign": {"agree": 12, "disagree": 0}, "on_each_pair's_order": {"agree": 56, "disagree": 0, "too_close_to_tell": 10}, "mean_difference": -8.47, "mean_absolute_difference_as_percent_of_the_mean_size": 11.3, "mean_absolute_difference_in_changes_between_members_as_percent_of_their_mean_size": 12.1}, "r²SCAN-D4 against ωB97M-V": {"on_each_member's_sign": {"agree": 12, "disagree": 0}, "on_each_pair's_order": {"agree": 48, "disagree": 8, "too_close_to_tell": 10}, "mean_difference": -28.3, "mean_absolute_difference_as_percent_of_the_mean_size": 37.8, "mean_absolute_difference_in_changes_between_members_as_percent_of_their_mean_size": 32.7}}}, {"quantity": "the enthalpy of the fastest path's highest saddle over the free reactants at 298 K, in kJ/mol", "methods_and_checks": ["Single points in def2-TZVPD in PySCF, on ωB97X-D3(BJ) structures (or in a few cases ωB97X-V's) that the learned potential OrbMol-v2 proposed, with harmonic thermal terms. Each is one reaction of free molecules in the gas, which was listed by rule, and the pair may react faster in another way. Against measurements on small molecules, ωB97M-V missed three of our five marks. Its reaction enthalpies are off by 7 kJ/mol on average (8%) in 27 cases with no transition metal, which passed, and by 20 (24%) in 14 with one, which missed. Its 16 rates of abstraction are off threefold on average, which passed. Its 12 other rates are off twentyfold, and their changes between like cases by 106%, which missed. The worst are its only two of transition metals: Ti(NMe2)4 with NH3 is ten million times too slow, for no known reason, and Fe(CO)4 with H2, which changes spin, 20,000 times too fast. Its 20 activation energies are off by 7 kJ/mol (42%), which missed. In that order CCSD(T), which lacks that Ti case, is off by 6%, 16%, elevenfold, eightfold and 21%. Four more cases have no calculated rate. Nearly all the rates are of silanes and germanes, and none is of Mo, W, Ru, Rh or Ir, nor of an exchange between centres, a silylation, an addition to an oxo or a transfer of O."], "members": [{"member": "Cu(Me-amd) + CH3 → Cu(CH3NC(CH2)NCH3) + CH4 (Me-amd is N,N'-dimethylacetamidinate, C4H9N2)", "ωB97M-V": 42.9, "PW6B95-D3(BJ)": 32.5, "PBE0-D3(BJ)": 27.1, "r²SCAN-D4": 25.2}, {"member": "Cu(Me-amd) + CH3 → Cu(CH3NC(CH3)NCH2) + CH4 (Me-amd is N,N'-dimethylacetamidinate, C4H9N2)", "note": "Its own record has doubts.", "ωB97M-V": -24.6, "PW6B95-D3(BJ)": -38.6, "PBE0-D3(BJ)": -51.1, "r²SCAN-D4": -76.8}, {"member": "Cu(Me-amd) + Cl → Cu(CH3NC(CH2)NCH3) + HCl (Me-amd is N,N'-dimethylacetamidinate, C4H9N2)", "note": "Its own record has doubts.", "ωB97M-V": -13.1, "PW6B95-D3(BJ)": -30.8, "PBE0-D3(BJ)": -41.6, "r²SCAN-D4": -67.3}, {"member": "Cu(Me-amd) + Cl → Cu(CH3NC(CH3)NCH2) + HCl (Me-amd is N,N'-dimethylacetamidinate, C4H9N2)", "note": "Its own record has doubts.", "ωB97M-V": -133.7, "PW6B95-D3(BJ)": -141.8, "PBE0-D3(BJ)": -149.6, "r²SCAN-D4": -179.2}, {"member": "Cu(Me-amd) + H → Cu(CH3NC(CH2)NCH3) + H2 (Me-amd is N,N'-dimethylacetamidinate, C4H9N2)", "ωB97M-V": 31.2, "PW6B95-D3(BJ)": 21.4, "PBE0-D3(BJ)": 17.2, "r²SCAN-D4": -1.4}, {"member": "Cu(Me-amd) + H → Cu(CH3NC(CH3)NCH2) + H2 (Me-amd is N,N'-dimethylacetamidinate, C4H9N2)", "note": "Its own record has doubts.", "ωB97M-V": -69.5, "PW6B95-D3(BJ)": -82.0, "PBE0-D3(BJ)": -91.5, "r²SCAN-D4": -133.5}, {"member": "Cu(Me-amd) + NH2 → Cu(CH3NC(CH2)NCH3) + NH3 (Me-amd is N,N'-dimethylacetamidinate, C4H9N2)", "note": "Its own record has doubts.", "ωB97M-V": -11.2, "PW6B95-D3(BJ)": -17.7, "PBE0-D3(BJ)": -29.0, "r²SCAN-D4": -62.6}, {"member": "Cu(Me-amd) + NH2 → Cu(CH3NC(CH3)NCH2) + NH3 (Me-amd is N,N'-dimethylacetamidinate, C4H9N2)", "note": "Its own record has doubts.", "ωB97M-V": -115.8, "PW6B95-D3(BJ)": -130.9, "PBE0-D3(BJ)": -142.3, "r²SCAN-D4": -173.9}, {"member": "Cu(Me-amd) + O → Cu(CH3NC(CH2)NCH3) + OH (Me-amd is N,N'-dimethylacetamidinate, C4H9N2) (O as a triplet)", "note": "Its own record has doubts.", "ωB97M-V": -107.7, "PW6B95-D3(BJ)": -129.1, "PBE0-D3(BJ)": -143.6, "r²SCAN-D4": -217.7}, {"member": "Cu(Me-amd) + O → Cu(CH3NC(CH3)NCH2) + OH (Me-amd is N,N'-dimethylacetamidinate, C4H9N2) (O as a triplet)", "note": "Its own record has doubts.", "ωB97M-V": -157.0, "PW6B95-D3(BJ)": -173.5, "PBE0-D3(BJ)": -185.9, "r²SCAN-D4": -251.4}, {"member": "Cu(Me-amd) + OH → Cu(CH3NC(CH2)NCH3) + H2O (Me-amd is N,N'-dimethylacetamidinate, C4H9N2)", "note": "Its own record has doubts.", "ωB97M-V": -82.2, "PW6B95-D3(BJ)": -86.1, "PBE0-D3(BJ)": -98.2, "r²SCAN-D4": -123.0}], "agreement": {"margin": 4.0, "all methods": {"on_each_member's_sign": {"agree": 10, "disagree": 0, "too_close_to_tell": 1}, "on_each_pair's_order": {"agree": 51, "disagree": 3, "too_close_to_tell": 1}}, "PW6B95-D3(BJ) against ωB97M-V": {"on_each_member's_sign": {"agree": 11, "disagree": 0}, "on_each_pair's_order": {"agree": 53, "disagree": 0, "too_close_to_tell": 2}, "mean_difference": -12.4, "mean_absolute_difference_as_percent_of_the_mean_size": 17.2, "mean_absolute_difference_in_changes_between_members_as_percent_of_their_mean_size": 7.7}, "PBE0-D3(BJ) against ωB97M-V": {"on_each_member's_sign": {"agree": 11, "disagree": 0}, "on_each_pair's_order": {"agree": 53, "disagree": 0, "too_close_to_tell": 2}, "mean_difference": -22.5, "mean_absolute_difference_as_percent_of_the_mean_size": 31.4, "mean_absolute_difference_in_changes_between_members_as_percent_of_their_mean_size": 10.3}, "r²SCAN-D4 against ωB97M-V": {"on_each_member's_sign": {"agree": 10, "disagree": 0, "too_close_to_tell": 1}, "on_each_pair's_order": {"agree": 51, "disagree": 3, "too_close_to_tell": 1}, "mean_difference": -56.4, "mean_absolute_difference_as_percent_of_the_mean_size": 78.7, "mean_absolute_difference_in_changes_between_members_as_percent_of_their_mean_size": 36.3}}}]}